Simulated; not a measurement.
{"formula": "Ba3Sr2Ti5O15", "space_group": "C2/m", "property": "the electronic and static permittivities, Born charges and optical vibrations at Γ", "method": {"name": "the dielectric response, starting from the crystal as relaxed in PBE+D3", "program": "our DFT code", "run_in": "PBE+D3", "as_run": ["Our DFT code calculated the response to a field and the vibrations at Γ by perturbation theory in PBE+D3, for the relaxed crystal."], "by_quantity": ["birefringence: PBE+D3, of the electrons alone, at long wavelengths; in size", "refractive index: PBE+D3, of the electrons alone, at long wavelengths"], "in_general": "Perturbation theory gives the electronic permittivity and, except in most magnets, the Born charges. Where it can't take the ground state's functional, another stands in. Harmonic vibrations give the ions' part. Against measurements, r²SCAN's electronic permittivity was typically 5% off (HSE06's 2%), at worst 31% high or 66% low, and the top frequency 3%. Across 120 crystals, r²SCAN's static permittivity was typically 4% off below 20, and 21% above. Our DFT code gives the electrons' response and force constants. A repeat uses VASP. Our own scripts take slopes where runs give only forces or Berry phases, impose symmetry and sum rules, find the modes, and apply Gonze and Lee's formulas.", "caveats": ["The real crystal has Ba and Sr at random. This is an ordered model of it, in a supercell of five formula units, which isn't cubic."]}, "notes": ["Our DFT code calculated the response to a field and the vibrations at Γ by perturbation theory in PBE+D3, for the relaxed crystal."], "caution": "Some of these results are doubtful; see the notes after them.", "structure": {"cell": {"a": 16.79, "b": 5.602, "c": 6.861, "beta": 105.8}, "sites": [["Ba", "2a", 0, 0, 0], ["Ba", "4i", 0.4002, 0, 0.6016], ["Sr", "4i", 0.1997, 0, 0.8005], ["Ti", "2c", 0, 0, 0.5], ["Ti", "4i", 0.2011, 0, 0.2999], ["Ti", "4i", 0.3979, 0, 0.0995], ["O", "2b", 0, 0.5, 0], ["O", "4f", 0.25, 0.25, 0.5], ["O", "4i", 0.1005, 0, 0.3993], ["O", "4i", 0.2994, 0, 0.1991], ["O", "8j", 0.0522, 0.2476, 0.7002], ["O", "8j", 0.1532, 0.2504, 0.0972]], "relaxed_in": "PBE+D3", "starting_structure": "a guess, made by putting Sr on some of the Ba sites of a supercell of BaTiO3"}, "values": {"electronic_permittivity": 6.51, "static_permittivity": null, "refractive_index": 2.551, "birefringence": 0.003, "lowest_optical_vibration_at_Γ_in_cm⁻¹": -166, "highest_vibration_at_Γ_without_the_longitudinal_shift_in_cm⁻¹": 758, "highest_vibration_at_Γ_with_the_longitudinal_shift_in_cm⁻¹": 758}, "notes_on_the_results": {"notes": ["Electronic permittivity ε∞, with the ions held: 6.51 along b, and from 6.50 to 6.52 in the plane of a and c, with a mean of 6.51. Well below the gap and above the vibrations, the mean gives a refractive index of 2.551, and the birefringence is 0.003.", "Born charges in e, as means over directions, with their range over an element's sites: Ba +2.76 to +2.77, Sr +2.58, Ti +7.30 to +7.38, O −3.37 to −3.33.", "The static permittivity is too unsure to count as a result. A vibration at Γ is imaginary, at 166i cm⁻¹, so in PBE+D3 the crystal would distort, unless zero-point motion or heat holds it. The ions' response holds only at a minimum. Moving the atoms along the vibration at 166i cm⁻¹ would lower the space group to C2. From the electrons and the real vibrations alone, the static permittivity would be 9.22 along b, and from 9.20 to 9.41 in the plane of a and c, with a mean of 9.28.", "Optical vibrations at Γ, without the longitudinal shift, run from 166i to 758 cm⁻¹, and number 72. Other imaginary ones lie at 165i and 164i cm⁻¹. The lowest one's kinetic energy is 57% O and 42% Ti, and the highest one's 97% O. With the field that a long polar wave brings, the polar vibrations reach 757 cm⁻¹ at most, so the highest frequency is still the 758 of one that isn't polar.", "By site, the lowest vibration's kinetic energy is 18% O5, 17% Ti2, 17% Ti3 and 17% O6."], "on_the_method": {"caveats": ["The static permittivity is too unsure to count as a result. A vibration at Γ is imaginary, at 166i cm⁻¹, so in PBE+D3 the crystal would distort, unless zero-point motion or heat holds it.", "Other imaginary ones lie at 165i and 164i cm⁻¹."]}}, "run_times": {"this_calculation": ["Our DFT code, PBE+D3 DFPT Γ-point phonons, permittivity and Born charges with their ground state (25 atoms, 60 k-points, 504-point k-mesh for the field's response in a reduced basis): 11 min on 16 vCPUs (AMD EPYC)."]}}